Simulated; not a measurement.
{"formula": "La2Ni4AuSi3", "space_group": "P-4m2", "property": "Bader charges", "method": {"name": "r²SCAN, with Bader's analysis of the density", "program": "our DFT code", "known_error": "In our tests on over 100 crystals, our DFT code's and VASP's mean charges of an element differed by 0.01 e in the median, and by about 0.3 e at most, in perchlorates, where our DFT code's match a calculation with all the electrons."}, "notes": ["Sites are numbered by element in the order of the structure's list, and are given only where an element's atoms differ by 0.05 e or more.", "A Bader charge is not an oxidation state: in a salt it's usually smaller, and in an alloy it also counts how the atoms share the space.", "Our own script averages the atoms' charges, and gives any maximum of the density on a bond between two like atoms of a non-metal or metalloid to those atoms.", "Electrons between the atoms, as in an electride, count as an atom's unless the density has a maximum there.", "The values leave out spin–orbit coupling."], "structure": {"cell": {"a": 4.151, "c": 9.713}, "sites": [["La", "2g", 0, 0.5, 0.2469], ["Ni", "1a", 0, 0, 0], ["Ni", "1b", 0.5, 0.5, 0], ["Ni", "2g", 0, 0.5, 0.645], ["Au", "1c", 0.5, 0.5, 0.5], ["Si", "1d", 0, 0, 0.5], ["Si", "2g", 0, 0.5, 0.8845]], "relaxed_in": "r²SCAN", "starting_structure": "a guess, made by putting other elements into a known structure and scaling its cell"}, "values": {"mean_charges_e": {"La": 1.57, "Ni": -0.46, "Au": -0.76, "Si": -0.17}, "charges_of_unlike_sites_e": {"Ni1": -0.51, "Ni2": -0.52, "Ni3": -0.41}, "mean_basin_volumes_Å3": {"La": 19.9, "Ni": 14.4, "Au": 20.5, "Si": 16.4}}, "ground_state": {"method": "r²SCAN", "program": "our DFT code", "energy_above_hull_meV_per_atom": 114, "magnetic_order": "none"}, "run_times": {"this_property": ["Our DFT code, r²SCAN single point with Bader charges (10 atoms, 576 k-points): 61 s on 4 vCPUs (AMD EPYC)."]}}